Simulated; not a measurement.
{"formula": "Sr6Ta2O11", "space_group": "P1", "property": "surface energy and band edges", "of": {"face": "(0 1 0)", "terminations": ["O, with Sr at 0.25 Å beneath it as cut", "SrO, with SrTaO4 at 0.57 Å beneath it as cut"]}, "method": {"name": "r²SCAN on a slab", "program": "dft"}, "notes": ["The cut parts a slightly buckled plane of atoms, and a face that ends in the whole plane can have very different values.", "The cut breaks 17.6 Sr–O (2.39 to 2.86 Å) and 2.6 Ta–O (1.99 to 2.01 Å) bonds per nm², for the two new faces together.", "The slab's two sides differ, so its energy and stress are their means, and any pair of numbers is in the order of the terminations.", "The slab is bare and stoichiometric. A learned potential (PET-OMat) chose its cut.", "The values leave out spin–orbit coupling.", "The remaining notes are on the crystal's structure and ground state.", "In a wide-gap oxide of Ti, V, Nb, Ta, Mo or W, the gap in r²SCAN is typically 0 to 15% below the measured edge of absorption, by our tests."], "caution": "Some of these results are doubtful; see the notes after them.", "structure": {"cell": {"a": 5.954, "b": 5.966, "c": 19.298, "alpha": 81.73, "beta": 82.44, "gamma": 60.07}, "sites": [["Sr", "1a", 0, 0, 0], ["Sr", "1a", 0.0256, 0.0806, 0.8167], ["Sr", "1a", 0.1771, 0.2619, 0.4031], ["Sr", "1a", 0.227, 0.3584, 0.2198], ["Sr", "1a", 0.3083, 0.3153, 0.031], ["Sr", "1a", 0.3883, 0.4431, 0.6894], ["Sr", "1a", 0.4731, 0.588, 0.5004], ["Sr", "1a", 0.5251, 0.634, 0.318], ["Sr", "1a", 0.6629, 0.7177, 0.9021], ["Sr", "1a", 0.6915, 0.7953, 0.7196], ["Sr", "1a", 0.8275, 0.8898, 0.53], ["Sr", "1a", 0.8763, 0.0434, 0.1891], ["Ta", "1a", 0.0281, 0.2448, 0.6099], ["Ta", "1a", 0.3413, 0.3997, 0.8602], ["Ta", "1a", 0.6735, 0.6795, 0.1099], ["Ta", "1a", 0.8482, 0.9567, 0.3596], ["O", "1a", 0.004, 0.6796, 0.1099], ["O", "1a", 0.0535, 0.5185, 0.796], ["O", "1a", 0.0815, 0.0699, 0.2971], ["O", "1a", 0.0965, 0.6712, 0.9241], ["O", "1a", 0.1481, 0.7036, 0.4169], ["O", "1a", 0.1602, 0.061, 0.5296], ["O", "1a", 0.1858, 0.4721, 0.5815], ["O", "1a", 0.2167, 0.1076, 0.6906], ["O", "1a", 0.2324, 0.1551, 0.9129], ["O", "1a", 0.4445, 0.6447, 0.8031], ["O", "1a", 0.4839, 0.8052, 0.0295], ["O", "1a", 0.5164, 0.0378, 0.1381], ["O", "1a", 0.5402, 0.5542, 0.1903], ["O", "1a", 0.5434, 0.2004, 0.3057], ["O", "1a", 0.5893, 0.1205, 0.7991], ["O", "1a", 0.6265, 0.2902, 0.925], ["O", "1a", 0.6256, 0.8415, 0.4226], ["O", "1a", 0.6985, 0.5753, 0.6103], ["O", "1a", 0.7523, 0.239, 0.4221], ["O", "1a", 0.8009, 0.0872, 0.6374], ["O", "1a", 0.8986, 0.3212, 0.0817], ["O", "1a", 0.9287, 0.6892, 0.2947]], "relaxed_in": "r²SCAN", "starting_structure": "a guess, made by putting other elements into another crystal's structure, and relaxing or resizing it with learned potentials", "slab": {"atoms": 114, "thickness_A": 15.4, "surface_cell": {"a": 5.95, "b": 19.3, "gamma": 97.6}}}, "values": {"mean_surface_energy_J_per_m2": null, "ionisation_energy_eV": null, "electron_affinity_eV": null}, "ground_state": {"method": "r²SCAN", "program": "dft", "energy_above_hull_meV_per_atom": 0, "magnetic_order": "none"}, "notes_on_the_results": {"notes": ["As cut, the slab has an electric field inside, from a polar cut or from charge that passes between its sides, and it wasn't relaxed. Another termination of this face needn't have one. Such a field tilts a slab's levels, and makes its energy depend on its thickness. So its figures are unreliable, and none is given as a value."], "on_the_method": {"known_error": "None applies, since it gives no value."}}, "run_times": {"this_property": ["The learned potential PET-OMat, first guess at the structure, which DFT may not use (38 atoms): 19 s on 4 vCPUs (AMD EPYC).", "The learned potential PET-OMat, screening and relaxations of candidate slabs, 7 runs: from 2.2 min (at most 128 atoms, 1 face) to 11 min (at most 128 atoms, 16 faces) on 16 vCPUs, summing to 37 min.", "r²SCAN single point, 32 runs: from 14 s (38 atoms, 40 k-points) to 8.6 min (38 atoms, 480 k-points) on 16 vCPUs, summing to 1.8 h.", "r²SCAN single point, 2 runs (190 atoms, 30 k-points, cell with vacuum): 12 to 14 min each on 32 vCPUs (Intel Xeon).", "r²SCAN single point with band energies, 2 runs (38 atoms, 16 k-points, bands at 1 k-point): 7 to 19 s each on 16 vCPUs.", "HSE06 single point with band energies (38 atoms, 16 k-points, bands at 3 k-points): 2.5 min on 32 vCPUs (Intel Xeon).", "Together these used 54 vCPU-hours.", "These runs were for 11 cuts of its faces together."]}}